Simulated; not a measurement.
{"material": "F-43m BAs(110) on Fm-3m SrCl₂(111)", "family": "junctions of semiconductors and insulators", "design": {"substrate": "SrCl2", "film": "BAs", "fit": 1}, "method": "One abrupt interface between two stoichiometric slabs in vacuum, at 0 K, with the film strained to the substrate. Indices are on the axes of each space group's standard setting. Each crystal was relaxed beforehand in r²SCAN+rVV10 in VASP. The learned potential PET-MAD ranked its faces and endings, and with D3 chose the arrangement, and but for magnetic metals and some other magnets set the film's thinning and inner displacements and each slab's far face, which DFT holds as they are. r²SCAN+rVV10 in our DFT code (PAW, 480 eV, dipole correction) relaxed up to 6 Å on each side of the interface, and the same atoms of each slab alone, for up to three pairs of endings. The values are those of the pair with the highest work of separation less the cost of its two cuts, which is the potential's less what the bare slabs gain in DFT. Band edges are those of the unstrained bulk crystals in HSE06, plus any spin–orbit shift from r²SCAN in VASP, lined up by the atoms' potentials in each slab's middle, and followed to the interface along any field there.", "check_against_measurements": {"summary": "The valence offsets were compared with published measurements on 103 pairs, whatever face was measured, and the conduction offsets on 40, many of them derived from measured gaps. They were 0.91 and 0.93 eV off (root mean square). Half of the valence offsets were within 0.38 eV, but 19 missed by over 1 eV, and the worst by 3.9 eV. Sorted afterwards, those with a face that is said to be made neutral by a partly filled plane, or with a warning of a field, did no better than predicting no change, and those with a gap of over 6 eV were about 1.2 eV off. The work and the dipole are unchecked. About a fifth of the library was added after this comparison: most of its magnets, ordered alloys and semimetals, every crystal of over 24 atoms, and those with Pr, Nd or a noble gas.", "properties": {"valence offset": {"bar": "missed, with a mean error in a change of 0.92 eV, against a bar of 0.35 and 1.76 for predicting no change", "least_change_taken_as_resolved": "0.95 eV"}, "conduction offset": {"bar": "missed, with a mean error in a change of 0.70 eV, against a bar of 0.35 and 1.42 for predicting no change", "least_change_taken_as_resolved": "0.95 eV"}}}, "known_limit": "Our DFT code often warns that a k-mesh, which is shifted off Γ, lacks the crystal's symmetry. For 107 bulk crystals with that warning, the HSE06 gaps were within 0.1 eV of VASP's. Its effect on the slabs is untested.", "warnings": ["Nothing tests how far the two crystals would react in time, or whether this interface could be grown. Other faces, endings or oxygen contents can give very different values."], "caution": "Some of these results are doubtful; see the notes after them.", "substrate": {"formula": "SrCl2", "space_group": "Fm-3m", "lattice_lengths_A": [6.962, 6.962, 6.962], "face": "(111)", "cells_in_the_ending": 1, "outer_planes_before_relaxing": "Cl, Sr at 1.0 Å, Cl at 2.0 Å", "on_the_relaxed_bare_face": "each element's outermost atom lies at a depth of 0.0 Å for Cl and 1.1 Å for Sr", "hse06_gap_eV": 6.65, "r2scan_rvv10_gap_without_spin_orbit_coupling_eV": 5.85, "spin_orbit_coupling_included": true, "bare_ionisation_energy_eV": 7.99, "bare_electron_affinity_eV": 1.35}, "film": {"formula": "BAs", "space_group": "F-43m", "lattice_lengths_A": [4.78, 4.78, 4.78], "face": "(110)", "cells_in_the_ending": 1, "outer_planes_before_relaxing": "BAs, BAs at 1.7 Å", "on_the_relaxed_bare_face": "each element's outermost atom lies at a depth of 0.0 Å for As and 0.5 Å for B", "note": "The lattice lengths are the unstrained crystal's, and the bare levels the strained film's.", "hse06_gap_eV": 1.75, "r2scan_rvv10_gap_without_spin_orbit_coupling_eV": 1.34, "spin_orbit_coupling_included": true, "bare_ionisation_energy_eV": 5.58, "bare_electron_affinity_eV": 3.83}, "fit": "5 cells of BAs(110) on 4 of SrCl₂(111), with [001] along [10-1], in 84.0 Å² and 200 atoms; the film is strained by +3.0% and +0.9% in the plane and −0.5% along its normal", "values": {"valence_offset_eV": 3.37, "conduction_offset_eV": -1.52, "work_of_separation_J_per_m2": 0.26, "shortest_distance_across_A": 1.93, "interface_dipole_eV": 0.96, "alignment": "straddling (type I), with the lower conduction edge in BAs and the higher valence edge in BAs"}, "standard_errors": {}, "definitions": {"valence_offset_eV": "The film's valence edge less the substrate's.", "conduction_offset_eV": "The film's conduction edge less the substrate's.", "work_of_separation_J_per_m2": "The energy to part the interface into two relaxed slabs, with the film still strained.", "shortest_distance_across_A": "The shortest distance between an atom of the substrate and one of the film.", "interface_dipole_eV": "How far joining raises the film's levels against the substrate's, from where a common vacuum level puts them."}, "search": ["the learned potential PET-MAD, with D3's dispersion, relaxed 32 placings, and has a work of separation of 0.30 J/m² for this one", "SrCl₂ ends, before relaxing and in one cell of its face, in Cl, Sr at 1.0 Å, Cl at 2.0 Å", "BAs ends, before relaxing and in one cell of its face, in BAs, BAs at 1.7 Å"], "other_endings": [], "bonding": "shortest distance across 1.93 Å (B–Cl, the film's atom first); contacts within 1.17 times their covalent radii and 0.7 Å of both atoms' shortest: B–Cl 2.4 per nm² at 1.93–1.94 Å, As–Sr 6.0 per nm² at 3.30–3.66 Å", "structure": {"cell_A": [[4.923, 0.0, 0.0], [0.0, 17.054, 0.0], [0.0, 0.0, 56.0]], "symbols": "Cl Sr Cl Cl Sr Cl Cl Sr Cl Cl Sr Cl Cl Sr Cl Cl Sr Cl Cl Sr Cl Cl Sr Cl Cl Sr Cl Cl Sr Cl Cl Sr Cl Cl Sr Cl Cl Sr Cl Cl Sr Cl Cl Sr Cl Cl Sr Cl Cl Sr Cl Cl Sr Cl Cl Sr Cl Cl Sr Cl B As B As B As B As B As B As B As B As B As B As B As B As B As B As B As B As B As B As B As B As B As B As B As B As B As B As B As B As B As B As B As B As B As B As B As B As B As B As B As B As B As B As B As B As B As B As B As B As B As B As B As B As B As B As B As B As B As B As B As B As B As B As B As B As B As B As B As B As B As B As", "substrate_atoms": 60, "positions_from_the_learned_potential_A": [[2.46, 1.42, 6.83], [4.92, 2.84, 7.93], [0.0, 0.0, 8.93], [4.92, 2.84, 10.93], [0.0, 0.0, 11.93], [2.46, 1.42, 12.93], [0.0, 0.0, 14.94], [2.46, 1.42, 15.95], [0.0, 2.84, 16.95], [2.46, 1.42, 18.96], [0.0, 2.84, 19.97], [0.01, 0.09, 21.16], [4.78, 3.28, 23.24], [4.56, 0.07, 24.14], [2.08, 1.35, 24.62], [0.0, 5.69, 6.83], [2.46, 7.1, 7.93], [2.46, 4.26, 8.93], [2.46, 7.1, 10.93], [2.46, 4.26, 11.93], [4.92, 5.68, 12.93], [2.46, 4.26, 14.94], [0.0, 5.68, 15.95], [2.46, 7.11, 16.95], [0.0, 5.68, 18.96], [2.46, 7.11, 19.97], [2.4, 4.18, 21.0], [2.67, 6.89, 22.93], [2.36, 4.28, 24.22], [1.35, 6.87, 25.7], [2.46, 9.95, 6.83], [4.92, 11.37, 7.93], [0.0, 8.53, 8.93], [4.92, 11.37, 10.93], [0.0, 8.53, 11.93], [2.46, 9.95, 12.93], [0.0, 8.53, 14.94], [2.46, 9.95, 15.95], [0.0, 11.37, 16.95], [2.46, 9.95, 18.96], [0.0, 11.37, 19.97], [0.05, 8.57, 21.03], [0.06, 11.57, 22.91], [4.71, 8.71, 23.95], [2.24, 9.98, 24.67], [0.0, 14.21, 6.83], [2.46, 15.63, 7.93], [2.46, 12.79, 8.93], [2.46, 15.63, 10.93], [2.46, 12.79, 11.93], [4.92, 14.21, 12.93], [2.46, 12.79, 14.94], [0.0, 14.21, 15.95], [2.46, 15.63, 16.95], [0.0, 14.21, 18.96], [2.46, 15.63, 19.97], [2.47, 12.75, 20.88], [2.55, 15.39, 22.98], [2.6, 12.62, 23.85], [1.2, 14.24, 25.65], [2.65, 12.17, 48.66], [1.65, 10.46, 49.17], [0.45, 10.46, 47.4], [4.19, 12.16, 47.4], [2.91, 12.16, 45.7], [1.68, 10.46, 45.71], [0.45, 10.46, 44.03], [4.15, 12.16, 44.03], [2.91, 12.16, 42.35], [1.69, 10.46, 42.35], [0.45, 10.46, 40.67], [4.15, 12.16, 40.67], [2.91, 12.16, 38.99], [1.69, 10.46, 38.99], [0.45, 10.46, 37.31], [4.15, 12.16, 37.31], [2.91, 12.16, 35.63], [1.69, 10.46, 35.63], [0.45, 10.46, 33.95], [4.15, 12.16, 33.95], [2.91, 12.16, 32.26], [1.69, 10.46, 32.26], [0.45, 10.46, 30.58], [4.14, 12.17, 30.57], [2.91, 12.18, 28.87], [1.73, 10.47, 28.88], [0.19, 10.47, 27.57], [4.1, 12.18, 27.11], [2.65, 15.58, 48.66], [1.65, 13.87, 49.17], [0.45, 13.87, 47.4], [4.19, 15.57, 47.4], [2.91, 15.57, 45.7], [1.68, 13.87, 45.71], [0.45, 13.87, 44.03], [4.15, 15.57, 44.03], [2.91, 15.57, 42.35], [1.69, 13.87, 42.35], [0.45, 13.87, 40.67], [4.15, 15.57, 40.67], [2.91, 15.57, 38.99], [1.69, 13.87, 38.99], [0.45, 13.87, 37.31], [4.15, 15.57, 37.31], [2.91, 15.57, 35.63], [1.69, 13.87, 35.63], [0.45, 13.87, 33.95], [4.15, 15.57, 33.95], [2.91, 15.57, 32.26], [1.69, 13.87, 32.26], [0.45, 13.86, 30.58], [4.14, 15.57, 30.59], [2.88, 15.58, 28.94], [1.69, 13.88, 28.9], [0.35, 13.93, 27.32], [4.07, 15.64, 27.24], [2.65, 1.93, 48.66], [1.65, 0.23, 49.17], [0.45, 0.22, 47.4], [4.19, 1.93, 47.4], [2.91, 1.93, 45.7], [1.68, 0.23, 45.71], [0.45, 0.22, 44.03], [4.15, 1.93, 44.03], [2.91, 1.93, 42.35], [1.69, 0.23, 42.35], [0.45, 0.22, 40.67], [4.15, 1.93, 40.67], [2.91, 1.93, 38.99], [1.69, 0.23, 38.99], [0.45, 0.22, 37.31], [4.15, 1.93, 37.31], [2.91, 1.93, 35.63], [1.69, 0.23, 35.63], [0.45, 0.22, 33.95], [4.15, 1.93, 33.95], [2.91, 1.93, 32.26], [1.69, 0.23, 32.26], [0.43, 0.23, 30.61], [4.15, 1.93, 30.61], [2.92, 1.93, 28.93], [1.74, 0.23, 28.94], [0.2, 0.24, 27.68], [4.18, 1.95, 27.22], [2.65, 5.34, 48.66], [1.65, 3.64, 49.17], [0.45, 3.64, 47.4], [4.19, 5.34, 47.4], [2.91, 5.34, 45.7], [1.68, 3.64, 45.71], [0.45, 3.64, 44.03], [4.15, 5.34, 44.03], [2.91, 5.34, 42.35], [1.69, 3.64, 42.35], [0.45, 3.64, 40.67], [4.15, 5.34, 40.67], [2.91, 5.34, 38.99], [1.69, 3.64, 38.99], [0.45, 3.64, 37.31], [4.15, 5.34, 37.31], [2.91, 5.34, 35.63], [1.69, 3.64, 35.63], [0.45, 3.64, 33.95], [4.15, 5.34, 33.95], [2.91, 5.34, 32.26], [1.69, 3.64, 32.26], [0.44, 3.64, 30.61], [4.15, 5.35, 30.6], [2.92, 5.34, 28.94], [1.75, 3.64, 28.93], [0.22, 3.64, 27.67], [4.09, 5.28, 27.2], [2.65, 8.76, 48.66], [1.65, 7.05, 49.17], [0.45, 7.05, 47.4], [4.19, 8.75, 47.4], [2.91, 8.75, 45.7], [1.68, 7.05, 45.71], [0.45, 7.05, 44.03], [4.15, 8.75, 44.03], [2.91, 8.75, 42.35], [1.69, 7.05, 42.35], [0.45, 7.05, 40.67], [4.15, 8.75, 40.67], [2.91, 8.75, 38.99], [1.69, 7.05, 38.99], [0.45, 7.05, 37.31], [4.15, 8.75, 37.31], [2.91, 8.75, 35.63], [1.69, 7.05, 35.63], [0.45, 7.05, 33.95], [4.15, 8.75, 33.95], [2.91, 8.75, 32.26], [1.69, 7.05, 32.26], [0.45, 7.05, 30.59], [4.14, 8.75, 30.57], [2.91, 8.74, 28.87], [1.71, 7.03, 28.93], [0.4, 6.98, 27.35], [4.16, 8.72, 27.2]], "relaxed_positions_A": [[2.46, 1.42, 6.83], [4.92, 2.84, 7.93], [0.0, 0.0, 8.93], [4.92, 2.84, 10.93], [0.0, 0.0, 11.93], [2.46, 1.42, 12.93], [0.0, 0.0, 14.94], [2.46, 1.42, 15.95], [0.0, 2.84, 16.95], [2.46, 1.42, 18.96], [0.0, 2.84, 19.97], [0.01, 0.09, 21.14], [4.78, 3.28, 23.18], [4.59, 0.06, 24.12], [2.1, 1.37, 24.58], [0.0, 5.69, 6.83], [2.46, 7.1, 7.93], [2.46, 4.26, 8.93], [2.46, 7.1, 10.93], [2.46, 4.26, 11.93], [4.92, 5.68, 12.93], [2.46, 4.26, 14.94], [0.0, 5.68, 15.95], [2.46, 7.11, 16.95], [0.0, 5.68, 18.96], [2.46, 7.11, 19.97], [2.41, 4.19, 20.96], [2.68, 6.9, 22.9], [2.35, 4.3, 24.18], [1.32, 6.85, 25.68], [2.46, 9.95, 6.83], [4.92, 11.37, 7.93], [0.0, 8.53, 8.93], [4.92, 11.37, 10.93], [0.0, 8.53, 11.93], [2.46, 9.95, 12.93], [0.0, 8.53, 14.94], [2.46, 9.95, 15.95], [0.0, 11.37, 16.95], [2.46, 9.95, 18.96], [0.0, 11.37, 19.97], [0.05, 8.57, 21.0], [0.07, 11.58, 22.9], [4.73, 8.72, 23.93], [2.26, 9.97, 24.63], [0.0, 14.21, 6.83], [2.46, 15.63, 7.93], [2.46, 12.79, 8.93], [2.46, 15.63, 10.93], [2.46, 12.79, 11.93], [4.92, 14.21, 12.93], [2.46, 12.79, 14.94], [0.0, 14.21, 15.95], [2.46, 15.63, 16.95], [0.0, 14.21, 18.96], [2.46, 15.63, 19.97], [2.47, 12.76, 20.86], [2.54, 15.41, 22.96], [2.62, 12.64, 23.87], [1.16, 14.25, 25.63], [2.65, 12.16, 48.68], [1.64, 10.46, 49.19], [0.44, 10.45, 47.41], [4.19, 12.16, 47.41], [2.9, 12.16, 45.72], [1.68, 10.46, 45.73], [0.45, 10.46, 44.05], [4.14, 12.16, 44.05], [2.91, 12.16, 42.37], [1.68, 10.46, 42.37], [0.45, 10.46, 40.69], [4.14, 12.16, 40.69], [2.91, 12.16, 39.01], [1.68, 10.46, 39.01], [0.45, 10.46, 37.33], [4.14, 12.16, 37.33], [2.91, 12.16, 35.64], [1.68, 10.46, 35.64], [0.45, 10.46, 33.96], [4.14, 12.16, 33.96], [2.91, 12.16, 32.28], [1.68, 10.46, 32.28], [0.44, 10.46, 30.59], [4.14, 12.17, 30.58], [2.91, 12.18, 28.89], [1.73, 10.46, 28.89], [0.18, 10.46, 27.6], [4.09, 12.18, 27.11], [2.65, 15.57, 48.68], [1.64, 13.87, 49.19], [0.44, 13.87, 47.41], [4.19, 15.57, 47.41], [2.9, 15.57, 45.72], [1.68, 13.87, 45.73], [0.45, 13.87, 44.05], [4.14, 15.57, 44.05], [2.91, 15.57, 42.37], [1.68, 13.87, 42.37], [0.45, 13.87, 40.69], [4.14, 15.57, 40.69], [2.91, 15.57, 39.01], [1.68, 13.87, 39.01], [0.45, 13.87, 37.33], [4.14, 15.57, 37.33], [2.91, 15.57, 35.64], [1.68, 13.87, 35.64], [0.45, 13.87, 33.96], [4.14, 15.57, 33.96], [2.91, 15.57, 32.28], [1.68, 13.87, 32.28], [0.45, 13.86, 30.6], [4.14, 15.56, 30.61], [2.88, 15.58, 28.96], [1.68, 13.87, 28.9], [0.32, 13.92, 27.35], [4.05, 15.64, 27.24], [2.65, 1.93, 48.68], [1.64, 0.22, 49.19], [0.44, 0.22, 47.41], [4.19, 1.93, 47.41], [2.9, 1.93, 45.72], [1.68, 0.22, 45.73], [0.45, 0.22, 44.05], [4.14, 1.93, 44.05], [2.91, 1.93, 42.37], [1.68, 0.22, 42.37], [0.45, 0.22, 40.69], [4.14, 1.93, 40.69], [2.91, 1.93, 39.01], [1.68, 0.22, 39.01], [0.45, 0.22, 37.33], [4.14, 1.93, 37.33], [2.91, 1.93, 35.64], [1.68, 0.22, 35.64], [0.45, 0.22, 33.96], [4.14, 1.93, 33.96], [2.91, 1.93, 32.28], [1.68, 0.22, 32.28], [0.42, 0.22, 30.63], [4.14, 1.93, 30.62], [2.9, 1.93, 28.96], [1.73, 0.23, 28.96], [0.19, 0.23, 27.73], [4.16, 1.94, 27.23], [2.65, 5.34, 48.68], [1.64, 3.64, 49.19], [0.44, 3.63, 47.41], [4.19, 5.34, 47.41], [2.9, 5.34, 45.72], [1.68, 3.63, 45.73], [0.45, 3.63, 44.05], [4.14, 5.34, 44.05], [2.91, 5.34, 42.37], [1.68, 3.63, 42.37], [0.45, 3.63, 40.69], [4.14, 5.34, 40.69], [2.91, 5.34, 39.01], [1.68, 3.63, 39.01], [0.45, 3.63, 37.33], [4.14, 5.34, 37.33], [2.91, 5.34, 35.64], [1.68, 3.63, 35.64], [0.45, 3.63, 33.96], [4.14, 5.34, 33.96], [2.91, 5.34, 32.28], [1.68, 3.63, 32.28], [0.43, 3.63, 30.63], [4.15, 5.35, 30.61], [2.91, 5.33, 28.96], [1.74, 3.64, 28.97], [0.21, 3.63, 27.71], [4.08, 5.28, 27.2], [2.65, 8.75, 48.68], [1.64, 7.05, 49.19], [0.44, 7.04, 47.41], [4.19, 8.75, 47.41], [2.9, 8.75, 45.72], [1.68, 7.05, 45.73], [0.45, 7.04, 44.05], [4.14, 8.75, 44.05], [2.91, 8.75, 42.37], [1.68, 7.04, 42.37], [0.45, 7.04, 40.69], [4.14, 8.75, 40.69], [2.91, 8.75, 39.01], [1.68, 7.04, 39.01], [0.45, 7.04, 37.33], [4.14, 8.75, 37.33], [2.91, 8.75, 35.64], [1.68, 7.04, 35.64], [0.45, 7.04, 33.96], [4.14, 8.75, 33.96], [2.91, 8.75, 32.28], [1.68, 7.04, 32.28], [0.45, 7.05, 30.6], [4.14, 8.75, 30.58], [2.9, 8.73, 28.89], [1.7, 7.02, 28.93], [0.38, 6.98, 27.37], [4.15, 8.72, 27.18]], "largest_force_eV_per_A": 0.034}, "notes_on_the_results": {"warnings": ["The joined cell has rearranged, moving an atom of Cl in SrCl₂ by 1.9 Å, and another search could end elsewhere."]}, "run_times": ["structure search with the learned potential PET-MAD and D3 (200 atoms): 494 s on 16 vCPUs (AMD EPYC).", "r²SCAN+rVV10 potentials and edges of a bulk crystal in our DFT code, 2 runs (2 to 3 atoms): 4 s each on 16 vCPUs (AMD EPYC).", "HSE06 band edges of a bulk crystal in our DFT code, 2 runs (2 to 3 atoms): 5 to 8 s each on 16 vCPUs (AMD EPYC, Intel Xeon).", "r²SCAN+rVV10 relaxation of a slab in our DFT code, 3 runs (60 to 200 atoms): 30 to 1,120 s each on 16 vCPUs (AMD EPYC, Intel Xeon).", "r²SCAN+rVV10 single point of a slab in our DFT code, 3 runs (60 to 200 atoms): 23 to 738 s each on 16 vCPUs (AMD EPYC, Intel Xeon)."]}